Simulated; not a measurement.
{"formula": "Li2CrPoO6", "space_group": "R3", "property": "effective masses", "method": {"name": "r²SCAN without spin–orbit coupling or phonons, as the bare bands' conductivity masses, averaged over each edge's carriers at 300 K", "program": "The DFT code and BoltzTraP2 26.3.1"}, "notes": ["A carrier's mass is the harmonic mean over directions.", "The distance to the next band is the least at one k-point, among the states within 0.1 eV of the edge.", "Spin–orbit coupling on its heavy atoms can change the masses markedly.", "Coordinates of k are in the reciprocal axes of the conventional cell.", "The remaining notes are on the crystal's structure and ground state.", "Nearly all the compounds of Po from which the hull is built are copies of like elements' compounds, so a missing competing phase is likelier than usual."], "caution": "Some of these results are doubtful; see the notes after them.", "structure": {"cell": {"a": 5.175, "c": 14.423}, "sites": [["Li", "3a", 0, 0, 0], ["Li", "3a", 0, 0, 0.4781], ["Cr", "3a", 0, 0, 0.2015], ["Po", "3a", 0, 0, 0.7089], ["O", "9b", -0.0065, 0.287, 0.2486], ["O", "9b", 0.0414, 0.6633, 0.7652]], "relaxed_in": "r²SCAN", "starting_structure": "a guess, made by putting other elements into another crystal's structure, with its cell estimated from like compounds, by learned potentials and a fit to DFT's volumes"}, "values": {"electron_mass_mₑ": 3.9, "electron_masses_by_direction_mₑ": {"in the ab plane": 4.2, "along c": 3.4}, "electron_density_of_states_mass_mₑ": 13, "effective_density_of_conduction_states_at_300_K_per_cm3": 1.2e+21, "conduction_bottom_at": "near k = (0.35, 0.09, 1.45)", "distance_to_the_next_conduction_band_eV": 0.08, "hole_mass_mₑ": 4.7, "hole_masses_by_direction_mₑ": {"in the ab plane": 4.8, "along c": 4.4}, "hole_density_of_states_mass_mₑ": 11, "effective_density_of_valence_states_at_300_K_per_cm3": 9.2e+20, "valence_top_at": "near k = (0.25, −0.08, 0.05)", "distance_to_the_next_valence_band_eV": 0.44}, "ground_state": {"method": "r²SCAN", "program": "dft", "energy_above_hull_meV_per_atom": 177, "magnetic_order": "none", "kind_of_order_is_decided_in_this_method": false}, "notes_on_the_results": {"notes": ["The remaining notes are on the crystal's structure and ground state.", "The crystal's relaxation moved far from the starting structure.", "A rougher run with a net moment of 1 μB held in the primitive cell lay 33 meV per atom lower, so a state with moments probably lies lower.", "Spin–orbit coupling narrows the gap in r²SCAN little, if at all. In our tests on such compounds of Pb, Bi or Po, that gap was typically 20 to 30% narrower than HSE06's, which may itself be too wide."], "on_the_method": {"known_error": "We have no test on bands as narrow as its electrons' and holes', whose masses depend strongly on the functional, and whose real carriers often hop as small polarons."}}, "run_times": {"this_property": ["r²SCAN single point with band energies, 2 runs (10 atoms, 98 k-points): 15 s (bands at 2 k-points) and 30 s (bands at 78 k-points) on 4 vCPUs (Intel Xeon).", "r²SCAN single point with band energies, 4 runs (10 atoms, 98 k-points): from 13 s (bands at 202 k-points) to 19 s (bands at 290 k-points) on 16 vCPUs (Intel Xeon), summing to 64 s.", "BoltzTraP2, band interpolation and Boltzmann transport (10 atoms, 6 bands, 530 irreducible k-points): 8 s on 4 vCPUs (AMD EPYC).", "Together these used 21 vCPU-minutes."]}}